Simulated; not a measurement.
{"formula": "Ti4W2Ge5", "space_group": "Ibam", "property": "plasma frequency and Fermi velocity", "method": {"name": "r²SCAN", "program": "The DFT code and BoltzTraP2 26.3.1", "known_error": "In our tests on 28 metals, its plasma frequencies missed the measured ones by 13% in the median and were mostly too high, most of all in the magnets Fe and FeSn, at 1.7 and 2.6 times the measured."}, "notes": ["BoltzTraP2 interpolated the bands from 766 irreducible k-points. The sums over the Fermi surface are at 300 K, without spin–orbit coupling. The plasma frequency is Drude's, unscreened. All electrons are taken to have one mean free path λ, which isn't calculated. Correlations that make electrons heavier are left out."], "values": {"plasma_frequency_eV": 2.33, "rms_fermi_velocity_1e5_m_per_s": 2.65, "resistivity_times_mean_free_path_1e-16_ohm_m2": 25.8, "lowest_plasma_frequency_eV": 1.81, "highest_plasma_frequency_eV": 2.82, "resistivity_times_mean_free_path_along_best_axis_1e-16_ohm_m2": 19.4, "resistivity_times_mean_free_path_along_worst_axis_1e-16_ohm_m2": 37.8}, "structure": {"cell": {"a": 7.879, "b": 16.816, "c": 5.207}, "sites": [["Ti", "8j", 0.1094, 0.1443, 0], ["Ti", "8j", 0.242, 0.4346, 0], ["W", "8g", 0, 0.3099, 0.25], ["Ge", "4a", 0, 0, 0.25], ["Ge", "8j", 0.0993, 0.5657, 0], ["Ge", "8j", 0.1992, 0.7886, 0]], "relaxed_in": "r²SCAN", "starting_structure": "a guess, made by putting other elements into another crystal's structure, and relaxing or resizing it with learned potentials"}, "ground_state": {"method": "r²SCAN", "program": "dft", "energy_above_hull_meV_per_atom": 52, "magnetic_order": "none"}, "notes_on_the_results": {"notes": ["The plasma frequency is 2.82 eV along c, 2.25 along b and 1.81 along a, with a root mean square of 2.33. On their own k-mesh, these sums have 0.46 states per eV and atom at the Fermi level.", "The resistivity times λ is 19.4 × 10⁻¹⁶ Ω m² along c, 26.0 along b and 37.8 along a, with a harmonic mean of 25.8."]}, "run_times": {"this_property": ["r²SCAN single point with band energies, 7 runs (22 atoms, 135 k-points): from 25 s (bands at 48 k-points) to 2.1 min (bands at 766 k-points) on 16 vCPUs (Intel Xeon), summing to 8.9 min.", "BoltzTraP2, band interpolation and Boltzmann transport, 4 runs (22 atoms, 12 bands): from 3 s (48 irreducible k-points) to 6 s (766 irreducible k-points) on 4 vCPUs (Intel Xeon), summing to 16 s.", "Together these used 2.4 vCPU-hours."]}}